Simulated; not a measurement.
{"formula": "Ca2Ta2O7", "space_group": "Cmc2_1", "property": "infrared spectrum", "method": {"name": "r²SCAN, from the harmonic vibrations at Γ and the Born charges", "program": "dft", "known_error": "In our tests of r²SCAN on 200 measured infrared and Raman lines of 41 crystals, half of the frequencies were within 1.6% and nine in ten within 7%, soft ones worst, but no intensity was compared with a measurement."}, "notes": ["By symmetry, the optical modes are 11A2, seen in Raman spectra alone; and 21A1 + 10B1 + 21B2, seen in both Raman and infrared spectra.", "Only a few kinds of bond are examined in naming a mode's motion, so it may also stretch others.", "The lines are at their harmonic, transverse frequencies. Stability away from Γ wasn't calculated. Intensities are areas, averaged over directions and for a mole of the formula as it's written. A relative one has the largest as 100, and is null where symmetry forbids the line. Brackets give the direction of the field that is absorbed. Only the main shares of the kinetic energy are given.", "The values leave out spin–orbit coupling.", "The remaining notes are on the crystal's structure and ground state.", "In a wide-gap oxide of Ti, V, Nb, Ta, Mo or W, the gap in r²SCAN is typically 0 to 15% below the measured edge of absorption, by our tests."], "structure": {"cell": {"a": 3.902, "b": 26.639, "c": 5.546}, "sites": [["Ca", "4a", 0, 0.0557, 0], ["Ca", "4a", 0, 0.2164, 0.4353], ["Ta", "4a", 0, 0.34, 0.4627], ["Ta", "4a", 0, 0.4458, 0.9771], ["O", "4a", 0, 0.0443, 0.4724], ["O", "4a", 0, 0.148, 0.9757], ["O", "4a", 0, 0.2864, 0.6836], ["O", "4a", 0, 0.2981, 0.194], ["O", "4a", 0, 0.3906, 0.766], ["O", "4a", 0, 0.4104, 0.2812], ["O", "4a", 0, 0.488, 0.6679]], "relaxed_in": "r²SCAN", "starting_structure": "a guess, made by putting other elements into another crystal's structure, and relaxing or resizing it with learned potentials"}, "values": {"infrared_active_lines": 52, "strongest_line_cm-1": 211, "its_intensity_km_per_mol": 2202, "total_intensity_km_per_mol": 14628, "highest_polar_longitudinal_frequency_cm-1": 883, "lines": [{"frequency_cm-1": 55, "symmetry": "A1 (∥ c)", "relative_intensity": 49, "raman_active": true, "kinetic_energy": "O 54%, Ca 32%"}, {"frequency_cm-1": 64, "symmetry": "B2 (∥ b)", "relative_intensity": 0, "raman_active": true, "kinetic_energy": "Ta 71%, Ca 16%"}, {"frequency_cm-1": 68, "symmetry": "A2", "relative_intensity": null, "raman_active": true, "kinetic_energy": "Ta 87%"}, {"frequency_cm-1": 72, "symmetry": "A1 (∥ c)", "relative_intensity": 1, "raman_active": true, "kinetic_energy": "Ca 58%, Ta 29%"}, {"frequency_cm-1": 75, "symmetry": "B1 (∥ a)", "relative_intensity": 0, "raman_active": true, "kinetic_energy": "Ta 81%"}, {"frequency_cm-1": 85, "symmetry": "B2 (∥ b)", "relative_intensity": 5, "raman_active": true, "kinetic_energy": "Ca 59%, Ta 32%"}, {"frequency_cm-1": 93, "symmetry": "A2", "relative_intensity": null, "raman_active": true, "kinetic_energy": "Ta 95%"}, {"frequency_cm-1": 111, "symmetry": "B2 (∥ b)", "relative_intensity": 3, "raman_active": true, "kinetic_energy": "Ta 61%, O 24%, Ca 16%"}, {"frequency_cm-1": 112, "symmetry": "A1 (∥ c)", "relative_intensity": 0, "raman_active": true, "kinetic_energy": "Ta 63%, Ca 19%, O 18%"}, {"frequency_cm-1": 131, "symmetry": "A1 (∥ c)", "relative_intensity": 0, "raman_active": true, "kinetic_energy": "O 43%, Ta 41%, Ca 16%"}, {"frequency_cm-1": 131, "symmetry": "B1 (∥ a)", "relative_intensity": 2, "raman_active": true, "kinetic_energy": "Ca 65%, Ta 25%"}, {"frequency_cm-1": 147, "symmetry": "A1 (∥ c)", "relative_intensity": 21, "raman_active": true, "kinetic_energy": "Ca 47%, O 31%, Ta 22%"}, {"frequency_cm-1": 151, "symmetry": "A2", "relative_intensity": null, "raman_active": true, "kinetic_energy": "Ca 71%, O 27%"}, {"frequency_cm-1": 155, "symmetry": "A1 (∥ c)", "relative_intensity": 0, "raman_active": true, "kinetic_energy": "Ca 68%, Ta 16%, O 16%"}, {"frequency_cm-1": 161, "symmetry": "B2 (∥ b)", "relative_intensity": 7, "raman_active": true, "kinetic_energy": "Ca 51%, O 33%, Ta 17%"}, {"frequency_cm-1": 173, "symmetry": "B1 (∥ a)", "relative_intensity": 11, "raman_active": true, "kinetic_energy": "Ca 78%, O 16%"}, {"frequency_cm-1": 173, "symmetry": "B2 (∥ b)", "relative_intensity": 1, "raman_active": true, "kinetic_energy": "Ca 56%, O 38%"}, {"frequency_cm-1": 175, "symmetry": "A2", "relative_intensity": null, "raman_active": true, "kinetic_energy": "Ca 93%"}, {"frequency_cm-1": 179, "symmetry": "B2 (∥ b)", "relative_intensity": 0, "raman_active": true, "kinetic_energy": "Ca 47%, O 37%, Ta 17%"}, {"frequency_cm-1": 193, "symmetry": "A1 (∥ c)", "relative_intensity": 1, "raman_active": true, "kinetic_energy": "Ta 37%, Ca 35%, O 28%"}, {"frequency_cm-1": 210, "symmetry": "B2 (∥ b)", "relative_intensity": 20, "raman_active": true, "kinetic_energy": "Ca 51%, O 35%"}, {"frequency_cm-1": 211, "symmetry": "B1 (∥ a)", "relative_intensity": 100, "raman_active": true, "kinetic_energy": "O 75%, Ta 18%"}, {"frequency_cm-1": 220, "symmetry": "A1 (∥ c)", "relative_intensity": 12, "raman_active": true, "kinetic_energy": "O 78%"}, {"frequency_cm-1": 225, "symmetry": "A2", "relative_intensity": null, "raman_active": true, "kinetic_energy": "O 77%, Ca 15%"}, {"frequency_cm-1": 233, "symmetry": "A1 (∥ c)", "relative_intensity": 11, "raman_active": true, "kinetic_energy": "O 56%, Ca 25%, Ta 19%"}, {"frequency_cm-1": 241, "symmetry": "B2 (∥ b)", "relative_intensity": 0, "raman_active": true, "kinetic_energy": "O 84%"}, {"frequency_cm-1": 244, "symmetry": "B2 (∥ b)", "relative_intensity": 0, "raman_active": true, "kinetic_energy": "O 70%, Ca 18%"}, {"frequency_cm-1": 262, "symmetry": "A2", "relative_intensity": null, "raman_active": true, "kinetic_energy": "O 97%"}, {"frequency_cm-1": 263, "symmetry": "A1 (∥ c)", "relative_intensity": 12, "raman_active": true, "kinetic_energy": "O 54%, Ca 42%"}, {"frequency_cm-1": 271, "symmetry": "A1 (∥ c)", "relative_intensity": 4, "raman_active": true, "kinetic_energy": "O 83%"}, {"frequency_cm-1": 272, "symmetry": "B2 (∥ b)", "relative_intensity": 0, "raman_active": true, "kinetic_energy": "O 80%, Ta 15%"}, {"frequency_cm-1": 274, "symmetry": "B1 (∥ a)", "relative_intensity": 18, "raman_active": true, "kinetic_energy": "O 92%"}, {"frequency_cm-1": 286, "symmetry": "A2", "relative_intensity": null, "raman_active": true, "kinetic_energy": "O 92%"}, {"frequency_cm-1": 292, "symmetry": "B1 (∥ a)", "relative_intensity": 16, "raman_active": true, "kinetic_energy": "O 85%"}, {"frequency_cm-1": 297, "symmetry": "B2 (∥ b)", "relative_intensity": 5, "raman_active": true, "kinetic_energy": "O 62%, Ca 23%"}, {"frequency_cm-1": 304, "symmetry": "A1 (∥ c)", "relative_intensity": 2, "raman_active": true, "kinetic_energy": "O 71%, Ta 19%"}, {"frequency_cm-1": 311, "symmetry": "B1 (∥ a)", "relative_intensity": 0, "raman_active": true, "kinetic_energy": "O 100%"}, {"frequency_cm-1": 330, "symmetry": "B2 (∥ b)", "relative_intensity": 61, "raman_active": true, "kinetic_energy": "O 79%, Ta 16%"}, {"frequency_cm-1": 338, "symmetry": "A2", "relative_intensity": null, "raman_active": true, "kinetic_energy": "O 97%"}, {"frequency_cm-1": 339, "symmetry": "B1 (∥ a)", "relative_intensity": 2, "raman_active": true, "kinetic_energy": "O 96%"}, {"frequency_cm-1": 343, "symmetry": "A1 (∥ c)", "relative_intensity": 0, "raman_active": true, "kinetic_energy": "O 86%"}, {"frequency_cm-1": 354, "symmetry": "A2", "relative_intensity": null, "raman_active": true, "kinetic_energy": "O 99%"}, {"frequency_cm-1": 367, "symmetry": "B2 (∥ b)", "relative_intensity": 0, "raman_active": true, "kinetic_energy": "O 64%, Ta 20%, Ca 16%"}, {"frequency_cm-1": 368, "symmetry": "A1 (∥ c)", "relative_intensity": 2, "raman_active": true, "kinetic_energy": "O 84%"}, {"frequency_cm-1": 376, "symmetry": "B2 (∥ b)", "relative_intensity": 0, "raman_active": true, "kinetic_energy": "O 85%"}, {"frequency_cm-1": 438, "symmetry": "A1 (∥ c)", "relative_intensity": 6, "raman_active": true, "kinetic_energy": "O 95%"}, {"frequency_cm-1": 454, "symmetry": "B2 (∥ b)", "relative_intensity": 7, "raman_active": true, "kinetic_energy": "O 91%"}, {"frequency_cm-1": 454, "symmetry": "A1 (∥ c)", "relative_intensity": 0, "raman_active": true, "kinetic_energy": "O 88%"}, {"frequency_cm-1": 478, "symmetry": "B2 (∥ b)", "relative_intensity": 0, "raman_active": true, "kinetic_energy": "O 98%"}, {"frequency_cm-1": 587, "symmetry": "A1 (∥ c)", "relative_intensity": 77, "raman_active": true, "kinetic_energy": "O 99%", "motion": "stretches Ta–O"}, {"frequency_cm-1": 593, "symmetry": "A2", "relative_intensity": null, "raman_active": true, "kinetic_energy": "O 99%", "motion": "stretches Ta–O"}, {"frequency_cm-1": 594, "symmetry": "B1 (∥ a)", "relative_intensity": 43, "raman_active": true, "kinetic_energy": "O 99%", "motion": "stretches Ta–O"}, {"frequency_cm-1": 611, "symmetry": "A1 (∥ c)", "relative_intensity": 17, "raman_active": true, "kinetic_energy": "O 97%", "motion": "stretches Ta–O"}, {"frequency_cm-1": 613, "symmetry": "B2 (∥ b)", "relative_intensity": 33, "raman_active": true, "kinetic_energy": "O 97%", "motion": "stretches Ta–O"}, {"frequency_cm-1": 630, "symmetry": "A2", "relative_intensity": null, "raman_active": true, "kinetic_energy": "O 99%", "motion": "stretches Ta–O"}, {"frequency_cm-1": 651, "symmetry": "B2 (∥ b)", "relative_intensity": 39, "raman_active": true, "kinetic_energy": "O 95%", "motion": "stretches Ta–O"}, {"frequency_cm-1": 654, "symmetry": "B1 (∥ a)", "relative_intensity": 63, "raman_active": true, "kinetic_energy": "O 99%", "motion": "stretches Ta–O"}, {"frequency_cm-1": 673, "symmetry": "A1 (∥ c)", "relative_intensity": 2, "raman_active": true, "kinetic_energy": "O 96%", "motion": "stretches Ta–O"}, {"frequency_cm-1": 695, "symmetry": "B2 (∥ b)", "relative_intensity": 0, "raman_active": true, "kinetic_energy": "O 93%", "motion": "stretches Ta–O"}, {"frequency_cm-1": 812, "symmetry": "B2 (∥ b)", "relative_intensity": 3, "raman_active": true, "kinetic_energy": "O 96%", "motion": "stretches Ta–O"}, {"frequency_cm-1": 821, "symmetry": "A1 (∥ c)", "relative_intensity": 2, "raman_active": true, "kinetic_energy": "O 94%", "motion": "stretches Ta–O"}, {"frequency_cm-1": 872, "symmetry": "A1 (∥ c)", "relative_intensity": 0, "raman_active": true, "kinetic_energy": "O 97%", "motion": "stretches Ta–O"}, {"frequency_cm-1": 877, "symmetry": "B2 (∥ b)", "relative_intensity": 1, "raman_active": true, "kinetic_energy": "O 99%", "motion": "stretches Ta–O"}]}, "ground_state": {"method": "r²SCAN", "program": "dft", "energy_above_hull_meV_per_atom": 20, "magnetic_order": "none"}, "notes_on_the_results": {"notes": ["The Born charges, as means over directions and each element's atoms, are 2.52 for Ca, 6.81 for Ta and −2.66 for O. A line's dipole needn't follow from the mean Born charges, since their principal values run from −5.63 to −1.24 for O.", "The remaining notes are on the crystal's structure and ground state.", "The crystal lies 20 meV per atom above another structure of this formula, one built by analogy with a form of Ca₂Nb₂O₇, in space group P2_1."]}, "run_times": {"this_property": ["r²SCAN DFPT Γ-point phonons, permittivity and Born charges with their ground state (22 atoms, 40 k-points, further k-points of its own for the field's response): 75 s on 16 vCPUs (AMD EPYC).", "r²SCAN DFPT Γ-point phonons with their ground state (22 atoms, 160 k-points): 2.7 min on 16 vCPUs (AMD EPYC).", "Together these used 63 vCPU-minutes."]}}